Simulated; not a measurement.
{"reaction": "Pt(CH3)2(CO)2 + BH3 → PtH(CH3)(CO)2 + BH2CH3", "what": "Exchange of ligands in the gas: CH3 on Pt changes places with H on the B of BH3.", "about": "One reaction of two uncharged molecules in the gas. The first is a precursor for atomic layer or chemical vapour deposition, a fragment of one or the product of its earlier exchanges, and the other a co-reactant, etchant, by-product or radical that it may meet. Such reactions run where doses overlap, and are only analogues of those on a surface. The reaction was listed by rule, so the same pair may react faster in another way, and its molecules may never have been made. Each is taken as a monomer, though some, such as BH3 and many of Al's, dimerise. Formulas show which atoms are joined, and no multiple bonds.", "method": {"program": "PySCF 2.15.1, in Gaussian basis sets with density fitting. Elements beyond Kr have scalar-relativistic core potentials, and lighter ones no relativity.", "search": "The learned potential OrbMol-v2 searched each molecule's shapes, conformers and spins. It sought the path from random guesses with the bonds half made, and by drawing the free molecules together, and followed each saddle down on both sides. Isomers of one complex are taken to interconvert freely.", "structures": "The lowest few forms of each molecule and the lowest path's saddles were relaxed in ωB97X-D3(BJ), in def2-TZVP with def2-SVP on C and H. So were that path's intermediates, and the reactants' complex and the deepest one where the potential binds them by over 34 kJ/mol, in one whole spin. That functional also gave the harmonic vibrations (by finite differences), the dipoles, the Mayer bond orders and the Hirshfeld charges, whose free atoms are spherical, spin-restricted Hartree–Fock ones.", "energies": "Single points on those structures in def2-TZVPD, with no counterpoise correction. ωB97M-V is the main method, and each molecule has the spin that is lowest in it. Open shells are unrestricted, and so is a singlet saddle, pair's complex or molecule with a partly filled d shell, where ωB97X-D3(BJ) finds that lower. Those states were tested for stability only in that functional, from which the others start. The d⁰ molecules of Cr, Ru and Os were tested too, unless a doubt says otherwise, but are taken as open shells only where all four functionals prefer that by 8 kJ/mol or more, since exact exchange favours it. Other singlet molecules are restricted and untested. r²SCAN has no exact exchange, and usually puts barriers too low. Spin–orbit coupling is left out, but for the levels of free O, OH and halogen atoms, which are from separate first-order PBE0 runs in our DFT code.", "CCSD(T)": "On restricted Hartree–Fock orbitals with a frozen core, in def2-TZVPP, plus MP2's change on going to def2-QZVPP. It isn't extrapolated to a complete basis. Transition metals' outer s and p shells, and the d shells of Ga to Br and In to I, are correlated in these valence bases with no counterpoise correction, which overbinds their saddles and complexes (by up to 26 kJ/mol, or 39%, in a few tests in MP2).", "thermal_terms": "Ideal gases at 1 bar, of rigid rotors with unscaled harmonic vibrations, each in one conformer. The entropy of modes under about 100 cm⁻¹ is damped by Grimme's formula. All the methods share these terms.", "rates": "Transition-state theory from the free reactants over each saddle, with Eckart's tunnelling. That is in series with their meeting, as hard spheres 5 Å across, and with the products' parting, by detailed balance with such a meeting (or for a single product, with its falling apart at kT/h). They're forward rates, in the limit of high pressure, with any complex in a steady state. An error of 10 kJ/mol changes one eightfold at 300 °C. The shared entropies' error can be tenfold too, and isn't in the spread."}, "known_errors": ["Against measurements on small molecules, ωB97M-V missed three of our five marks. Its reaction enthalpies are off by 7 kJ/mol on average (8%) in 27 cases with no transition metal, which passed, and by 20 (24%) in 14 with one, which missed. Its 16 rates of abstraction are off threefold on average, which passed. Its 12 other rates are off twentyfold, and their changes between like cases by 106%, which missed. The worst are its only two of transition metals: Ti(NMe2)4 with NH3 is ten million times too slow, for no known reason, and Fe(CO)4 with H2, which changes spin, 20,000 times too fast. Its 20 activation energies are off by 7 kJ/mol (42%), which missed. In that order CCSD(T), which lacks that Ti case, is off by 6%, 16%, elevenfold, eightfold and 21%. Four more cases have no calculated rate. Nearly all the rates are of silanes and germanes, and none is of Mo, W, Ru, Rh or Ir, nor of an exchange between centres, a silylation, an addition to an oxo or a transfer of O.", "In 47 random cases with a rate, most of them small, a separate search from other random starts gave one over ten times higher in 1 (2%), by 300,000 times, and over ten times lower in 2.", "DFT refines only the potential's lowest saddle for a stage, unless that fails. "], "molecules": {"Pt(CH3)2(CO)2": {"spin": "singlet", "reacting_bonds": ["Pt–C 2.09 Å, order 0.88"], "charges_e": ["Pt +0.27"], "dipole_D": 1.46, "symmetry_number": 2}, "BH3": {"spin": "singlet", "reacting_bonds": ["B–H 1.20 Å, order 0.98"], "charges_e": ["B +0.18"], "dipole_D": 0.0, "symmetry_number": 6}, "PtH(CH3)(CO)2": {"spin": "singlet", "reacting_bonds": ["Pt–H 1.60 Å, order 0.85"], "charges_e": ["Pt +0.19"], "dipole_D": 1.66, "symmetry_number": 1}, "BH2CH3": {"spin": "singlet", "reacting_bonds": ["B–C 1.56 Å, order 1.16"], "charges_e": ["B +0.18"], "dipole_D": 0.71, "symmetry_number": 1}}, "reaction_enthalpy_at_298_K_kJ_mol": {"ωB97M-V": -59.6, "PW6B95-D3(BJ)": -58.6, "PBE0-D3(BJ)": -60.9, "r²SCAN-D4": -59.0, "CCSD(T)": -48.6, "range": "12.3 kJ/mol, 21% of their mean size", "signs": "agree"}, "of_which_zero_point_kJ_mol": 1.8, "reaction_entropy_at_298_K_J_mol_K": 26.2, "ωB97M-V_reaction_free_energy_at_1_bar_kJ_mol": {"100 °C": -69.6, "200 °C": -72.5, "300 °C": -75.4, "400 °C": -78.4}, "paths": [{"whole_spin": "singlet", "tries": 128, "path": "The lowest found. A lower one may exist.", "stages": [{"saddle_between": "the reactants' complex and the products' complex, by descents on the potential, whose saddle is like this one", "imaginary_mode_cm-1": "242i", "enthalpy_over_the_free_reactants_at_298_K_kJ_mol": {"ωB97M-V": 2.9, "PW6B95-D3(BJ)": -1.0, "PBE0-D3(BJ)": -6.9, "r²SCAN-D4": -5.4, "CCSD(T)": 3.6, "range": "10.5 kJ/mol, of values near zero", "signs": "differ"}, "of_which_zero_point_kJ_mol": 11.5, "entropy_at_298_K_J_mol_K": -158.1, "parting": ["Pt–C 2.18 Å, order 0.69", "B–H 1.23 Å, order 0.89"], "forming": ["Pt–H 2.17 Å, order 0.04", "B–C 2.15 Å, order 0.36"], "other_bonds_between_the_two": ["Pt–B 2.47 Å, order 0.19"], "charge_on_the_first_reactants_atoms_e": 0.29, "structure_Å": "Pt 0.00 0.00 0.00; C 1.87 0.21 -0.89; H 2.60 0.38 -0.08; H 2.13 -0.72 -1.41; H 1.95 1.04 -1.61; C 0.94 -1.67 1.04; H 2.01 -1.76 0.87; H 0.67 -2.07 2.02; H 0.43 -2.34 0.32; C -1.71 -0.36 0.93; O -2.67 -0.60 1.48; C -0.67 1.04 -1.45; O -1.03 1.64 -2.34; B 0.96 0.09 2.27; H 2.12 -0.07 2.50; H 0.15 -0.22 3.11; H 0.72 1.15 1.70"}], "lowest_complexes_found": [{"what": "the products' complex", "enthalpy_over_the_free_reactants_at_298_K_kJ_mol": {"ωB97M-V": -94.7, "PW6B95-D3(BJ)": -103.7, "PBE0-D3(BJ)": -115.9, "r²SCAN-D4": -112.4, "range": "21.2 kJ/mol, 20% of their mean size", "signs": "agree"}, "entropy_at_298_K_J_mol_K": -159.3, "parting": ["Pt–C 3.47 Å, order 0.00", "B–H 1.31 Å, order 0.62"], "forming": ["Pt–H 1.87 Å, order 0.31", "B–C 1.60 Å, order 1.15"], "other_bonds_between_the_two": ["Pt–B 2.30 Å, order 0.24", "Pt–H 1.87 Å, order 0.31"], "charge_on_the_first_reactants_atoms_e": 0.26}]}], "rates": {"°C": [100, 200, 300, 400], "log10_rate_constant_cm3_per_molecule_and_s": {"ωB97M-V": [-15.0, -14.7, -14.5, -14.3], "PW6B95-D3(BJ)": [-14.5, -14.3, -14.1, -14.0], "PBE0-D3(BJ)": [-13.7, -13.6, -13.6, -13.5], "r²SCAN-D4": [-13.9, -13.8, -13.7, -13.7], "CCSD(T)": [-15.1, -14.8, -14.5, -14.3], "range": [1.4, 1.2, 0.9, 0.8]}, "ωB97M-V_log10_chance_per_collision": [-5.8, -5.6, -5.4, -5.2], "ωB97M-V_limited_at_300_°C_by": "a saddle", "ωB97M-V_tunnelling_factor_at_the_highest_saddle": [1.0, 1.0, 1.0, 1.0]}, "doubts": ["Some of these results are doubtful; see the notes after them."], "notes_on_the_results": {"doubts": ["Its highest saddle lies below the free reactants in electronic energy, where transition-state theory overstates the rate. No barrier was sought on the way into the complex before it."]}, "run_times": ["search over shapes, conformers and spins, with the learned potential OrbMol-v2, 4 runs (4 to 13 atoms): 12 to 45 s each on 4 vCPUs (AMD EPYC, Intel Xeon).", "ωB97X-D3(BJ) relaxations and vibrations, and single points in four functionals, in PySCF, 2 runs (10 to 13 atoms): 398 to 477 s each on 8 vCPUs (AMD EPYC, Intel Xeon).", "ωB97X-D3(BJ) relaxations and vibrations, and single points in four functionals, in PySCF, 2 runs (4 to 7 atoms): 14 to 70 s each on 4 vCPUs (AMD EPYC, Intel Xeon).", "search for a reaction's path, with the learned potential OrbMol-v2, 2 runs (17 atoms): 494 to 549 s each on 16 vCPUs (AMD EPYC).", "ωB97X-D3(BJ) saddle search and vibrations, and single points in four functionals, in PySCF (17 atoms): 1,059 s on 8 vCPUs (AMD EPYC).", "ωB97X-D3(BJ) relaxation of a complex, its vibrations, and single points in four functionals, in PySCF (17 atoms): 1,218 s on 8 vCPUs (AMD EPYC).", "CCSD(T) in a triple-zeta basis, and MP2 in that and a quadruple-zeta one, in PySCF (17 atoms): 2,352 s on 32 vCPUs (AMD EPYC).", "CCSD(T) in a triple-zeta basis, and MP2 in that and a quadruple-zeta one, in PySCF, 2 runs (10 to 13 atoms): 626 to 2,012 s each on 16 vCPUs (AMD EPYC, Intel Xeon).", "CCSD(T) in a triple-zeta basis, and MP2 in that and a quadruple-zeta one, in PySCF, 2 runs (4 to 7 atoms): 5 to 24 s each on 4 vCPUs (AMD EPYC)."]}